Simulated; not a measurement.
{"series": "O replaced by S, on bare anatase TiO₂(101)", "what_changes": "the coverage", "about": "These values are gathered from the members' own records, and the series may have further members that aren't given here. A pair of members is compared in the methods that have both. The methods disagree on it if two put it in opposite orders, each by more than any stated margin, and it's otherwise too close to tell if one is within that margin. Signs are counted likewise. A percentage is null where the mean size is within the margin. Agreement between methods doesn't show that they're right.", "quantities": [{"quantity": "the mean energy of O(surface) + H₂S(g) → S(surface) + H₂O(g), in eV", "methods_and_checks": ["r²SCAN+rVV10, on the lowest structures that a search on learned potentials and DFT's relaxations found. A mean or a change counts from the starting surface. RPBE, rev-vdW-DF2 and HSE06 are single points on the r²SCAN+rVV10 structures and lattice, and of those only rev-vdW-DF2 has dispersion. The cell keeps the untreated lattice, so a modified layer can be strained. Energies have no zero-point, thermal or spin–orbit terms, and none is a barrier. These values haven't been checked against measurements."], "members": [{"member": "0.9 per nm², or 1/6 for each (1×1) cell of the unreconstructed face", "note": "The added atoms lie on the surface, and break none of its back bonds.", "r²SCAN+rVV10": 0.22, "RPBE": 0.37, "rev-vdW-DF2": 0.23, "HSE06": 0.23}, {"member": "1.7 per nm², or 1/3 for each (1×1) cell of the unreconstructed face", "note": "The added atoms lie on the surface, and break none of its back bonds.", "r²SCAN+rVV10": 0.21, "RPBE": 0.38, "rev-vdW-DF2": 0.22, "HSE06": 0.23}, {"member": "2.6 per nm², or 1/2 for each (1×1) cell of the unreconstructed face", "note": "The added atoms lie on the surface, and break none of its back bonds.", "r²SCAN+rVV10": 0.2, "RPBE": 0.38, "rev-vdW-DF2": 0.21, "HSE06": 0.22}, {"member": "3.4 per nm², or 2/3 for each (1×1) cell of the unreconstructed face", "note": "The added atoms lie on the surface, and break none of its back bonds.", "r²SCAN+rVV10": 0.22, "RPBE": 0.38, "rev-vdW-DF2": 0.23, "HSE06": 0.24}, {"member": "5.2 per nm², or 1 for each (1×1) cell of the unreconstructed face", "note": "The added atoms lie on the surface, and break none of its back bonds.", "r²SCAN+rVV10": 0.23, "RPBE": 0.39, "rev-vdW-DF2": 0.23, "HSE06": 0.26}, {"member": "7.8 per nm², or 3/2 for each (1×1) cell of the unreconstructed face", "note": "The added atoms lie on the surface, and break none of its back bonds.", "r²SCAN+rVV10": 0.53, "RPBE": 0.63, "rev-vdW-DF2": 0.48, "HSE06": 0.54}], "agreement": {"margin": 0.03, "all methods": {"on_each_member's_sign": {"agree": 6, "disagree": 0}, "on_each_pair's_order": {"agree": 5, "disagree": 0, "too_close_to_tell": 10}}, "RPBE against r²SCAN+rVV10": {"on_each_member's_sign": {"agree": 6, "disagree": 0}, "on_each_pair's_order": {"agree": 5, "disagree": 0, "too_close_to_tell": 10}, "mean_difference": 0.153, "mean_absolute_difference_as_percent_of_the_mean_size": 57.1, "mean_absolute_difference_in_changes_between_members_as_percent_of_their_mean_size": 26.9}, "rev-vdW-DF2 against r²SCAN+rVV10": {"on_each_member's_sign": {"agree": 6, "disagree": 0}, "on_each_pair's_order": {"agree": 5, "disagree": 0, "too_close_to_tell": 10}, "mean_difference": -0.00167, "mean_absolute_difference_as_percent_of_the_mean_size": 5.6, "mean_absolute_difference_in_changes_between_members_as_percent_of_their_mean_size": 19.3}, "HSE06 against r²SCAN+rVV10": {"on_each_member's_sign": {"agree": 6, "disagree": 0}, "on_each_pair's_order": {"agree": 5, "disagree": 0, "too_close_to_tell": 10}, "mean_difference": 0.0183, "mean_absolute_difference_as_percent_of_the_mean_size": 6.8, "mean_absolute_difference_in_changes_between_members_as_percent_of_their_mean_size": 7.6}}}, {"quantity": "the rise of the vacuum level over the slab's inside, in eV", "methods_and_checks": ["r²SCAN+rVV10, on the lowest structures that a search on learned potentials and DFT's relaxations found. A mean or a change counts from the starting surface. RPBE, rev-vdW-DF2 and HSE06 are single points on the r²SCAN+rVV10 structures and lattice, and of those only rev-vdW-DF2 has dispersion. The cell keeps the untreated lattice, so a modified layer can be strained. Energies have no zero-point, thermal or spin–orbit terms, and none is a barrier. These values haven't been checked against measurements."], "members": [{"member": "0.9 per nm², or 1/6 for each (1×1) cell of the unreconstructed face", "r²SCAN+rVV10": 0.18, "RPBE": 0.18, "rev-vdW-DF2": 0.14, "HSE06": 0.18}, {"member": "1.7 per nm², or 1/3 for each (1×1) cell of the unreconstructed face", "r²SCAN+rVV10": 0.34, "RPBE": 0.34, "rev-vdW-DF2": 0.28, "HSE06": 0.35}, {"member": "2.6 per nm², or 1/2 for each (1×1) cell of the unreconstructed face", "r²SCAN+rVV10": 0.44, "RPBE": 0.44, "rev-vdW-DF2": 0.36, "HSE06": 0.45}, {"member": "3.4 per nm², or 2/3 for each (1×1) cell of the unreconstructed face", "r²SCAN+rVV10": 0.61, "RPBE": 0.61, "rev-vdW-DF2": 0.5, "HSE06": 0.63}, {"member": "5.2 per nm², or 1 for each (1×1) cell of the unreconstructed face", "r²SCAN+rVV10": 0.78, "RPBE": 0.77, "rev-vdW-DF2": 0.64, "HSE06": 0.8}, {"member": "7.8 per nm², or 3/2 for each (1×1) cell of the unreconstructed face", "r²SCAN+rVV10": 0.87, "RPBE": 0.85, "rev-vdW-DF2": 0.71, "HSE06": 0.9}], "agreement": {"margin": 0.03, "all methods": {"on_each_member's_sign": {"agree": 6, "disagree": 0}, "on_each_pair's_order": {"agree": 15, "disagree": 0}}, "RPBE against r²SCAN+rVV10": {"on_each_member's_sign": {"agree": 6, "disagree": 0}, "on_each_pair's_order": {"agree": 15, "disagree": 0}, "mean_difference": -0.005, "mean_absolute_difference_as_percent_of_the_mean_size": 0.9, "mean_absolute_difference_in_changes_between_members_as_percent_of_their_mean_size": 2.6}, "rev-vdW-DF2 against r²SCAN+rVV10": {"on_each_member's_sign": {"agree": 6, "disagree": 0}, "on_each_pair's_order": {"agree": 15, "disagree": 0}, "mean_difference": -0.0983, "mean_absolute_difference_as_percent_of_the_mean_size": 18.3, "mean_absolute_difference_in_changes_between_members_as_percent_of_their_mean_size": 17.6}, "HSE06 against r²SCAN+rVV10": {"on_each_member's_sign": {"agree": 6, "disagree": 0}, "on_each_pair's_order": {"agree": 15, "disagree": 0}, "mean_difference": 0.015, "mean_absolute_difference_as_percent_of_the_mean_size": 2.8, "mean_absolute_difference_in_changes_between_members_as_percent_of_their_mean_size": 3.8}}}]}